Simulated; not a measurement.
{"formula": "Fr3GaF6", "space_group": "Fm-3m", "property": "effective masses", "method": {"name": "r²SCAN without spin–orbit coupling or phonons, as the bare bands' conductivity masses, averaged over each edge's carriers at 300 K", "program": "The DFT code and BoltzTraP2 26.3.1", "known_error": "In our tests against HSE06 with spin–orbit coupling, r²SCAN's mean masses were 8% off for the electrons of 12 semiconductors and 13% off for the holes of nine, which were mostly too light."}, "notes": ["The distance to the next band is the least at one k-point, among the states within 0.1 eV of the edge.", "Spin–orbit coupling on its heavy atoms can change the masses markedly.", "The remaining notes are on the crystal's structure and ground state.", "Nearly all the compounds of Fr from which the hull is built are copies of like elements' compounds, so a missing competing phase is likelier than usual.", "The gap of a halide in r²SCAN is typically 25 to 35% too narrow, by our tests.", "With spin–orbit coupling a gap in r²SCAN is usually too narrow, so it needn't be nearer the real one than the gap without."], "structure": {"cell": {"a": 9.564}, "sites": [["Fr", "4a", 0, 0, 0], ["Fr", "8c", 0.25, 0.25, 0.25], ["Ga", "4b", 0.5, 0.5, 0.5], ["F", "24e", 0.301, 0, 0]], "relaxed_in": "r²SCAN", "starting_structure": "a guess, made by putting other elements into another crystal's structure, with its cell estimated from like compounds, by learned potentials and a fit to DFT's volumes"}, "values": {"electron_mass_mₑ": 0.37, "electron_density_of_states_mass_mₑ": 0.37, "effective_density_of_conduction_states_at_300_K_per_cm3": 5.5e+18, "conduction_bottom_at": "Γ", "distance_to_the_next_conduction_band_eV": 1.86, "hole_mass_mₑ": 2.7, "hole_density_of_states_mass_mₑ": 15, "effective_density_of_valence_states_at_300_K_per_cm3": 1.4e+21, "valence_top_at": "L", "distance_to_the_next_valence_band_eV": 0.0}, "ground_state": {"method": "r²SCAN", "program": "dft", "energy_above_hull_meV_per_atom": 0, "magnetic_order": "none"}, "notes_on_the_results": {"notes": ["Two bands meet at the valence top, to within 5 meV."]}, "run_times": {"this_property": ["r²SCAN single point with band energies, 3 runs (10 atoms, 4×4×4 k-mesh): from 10 s (bands at 16 k-points) to 40 s (bands at 96 k-points) on 4 vCPUs (Intel Xeon), summing to 62 s.", "r²SCAN single point with band energies, 3 runs (10 atoms, 4×4×4 k-mesh): from 19 s (bands at 157 k-points) to 34 s (bands at 320 k-points) on 16 vCPUs (Intel Xeon), summing to 83 s.", "BoltzTraP2, band interpolation and Boltzmann transport (10 atoms, 7 bands, 243 irreducible k-points): 9 s on 4 vCPUs (AMD EPYC).", "Together these used 27 vCPU-minutes."]}}